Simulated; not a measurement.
{"property": "how strain changes a point defect's energies", "host": "zinc-blende InP", "formula": "InP", "defect": "an interstitial In", "symbol": "In_i", "method": "Plane-wave PAW DFT, in a supercell of 256 sites with one k-point away from Γ, Gaussian smearing of 0.01 eV and no symmetry, at 0 K and without vibrations, dispersion or spin–orbit coupling. Each charge starts from its own lowest site, structure and spin, which a search of many sites, rebonded shapes and random moves had found in r²SCAN and HSE06, without strain. Other low shapes or spins were tried again here, and any that came lower was taken. HSE06 relaxed the atoms to 0.005 eV/Å without strain, and to 0.01 at each strain of the series. DD-r²SCAN and r²SCAN each moved the atoms again, without strain. Each method has its own lattice and elastic constants, and its cutoff's middle is 390 eV in HSE06, 450 eV in DD-r²SCAN and 450 eV in r²SCAN. DD-r²SCAN is a dielectric-dependent global hybrid on r²SCAN, whose 10.3% of exact exchange is the inverse of r²SCAN's optical permittivity. Each relaxed cell was searched for lower electronic states, with an open shell's net spin held. A strained one starts from the unstrained structure and magnetic order, so another form may come lower under strain. Dipoles come from the stress less the perfect supercell's, averaged over the defect's own symmetry. Charged formation energies have Kumagai and Oba's correction, with r²SCAN's static permittivity and its slope in the strain. Their dipoles take the band edge's own slope, in place of the program's estimated offset.", "known_error": "Against measurements, and as a share of their mean size, HSE06 missed the volumes of 12 dopants in Si, Ge, GaAs and diamond by 20% on average, the pressure shifts of 16 levels in Si, Ge, GaAs and InP by 19%, and the traceless dipoles of 6 defects in Si and diamond by 26%, with every clear sign right. Most of those levels' shifts are largely the band's own. No other host was checked, and so no oxide or nitride.", "definitions": "Strain and stress are positive in tension. The conventional cell's a lies along x and its b in the plane of x and y, and tensors are listed as xx, yy, zz, yz, xz and xy. The elastic dipole is minus the formation energy's slope in the strain, with the atoms' chemical potentials fixed. The relaxation volume is that energy's slope in the pressure, where 1 Å³ is 6.24 meV/GPa. It's the crystal's change of volume at a fixed number of sites. An atom's listed neighbours are only its nearest, and may leave out bonds that are over about a tenth longer. A charged defect's values depend on where its electrons go, and have the Fermi level tied to the valence band's top unless they name the conduction band. Where a strain splits either edge, dipoles and slopes take its mean, while the series takes the highest valence state and the lowest conduction one. Under biaxial strain the crystal is a film on the named plane with a free face, and under uniaxial stress a bar along the named direction with free sides, both by linear elasticity.", "notes": [], "host_crystal": {"space_group": "F-43m", "a_b_c_Å": {"HSE06": [5.902, 5.902, 5.902], "DD-r²SCAN": [5.892, 5.892, 5.892], "r²SCAN": [5.907, 5.907, 5.907]}, "volume_per_atom_Å3": {"HSE06": 25.7, "DD-r²SCAN": 25.57, "r²SCAN": 25.76}, "bulk_modulus_GPa": {"HSE06": 69, "DD-r²SCAN": 71, "r²SCAN": 68}, "elastic_constants_in_HSE06_GPa": {"C11": 100, "C12": 54, "C44": 47}, "band_gap_eV": {"HSE06": 1.36, "DD-r²SCAN": 1.53, "r²SCAN": 1.03}, "gap_under_pressure_meV_per_GPa": {"HSE06": 88.5, "DD-r²SCAN": 87.7, "r²SCAN": 85.5}, "dipole_to_add_per_unit_charge_for_the_conduction_band_in_HSE06_eV": [6.1, 6.1, 6.1, 0.0, 0.0, 0.0]}, "states": [{"charge": 3, "net_spin_μB": 0, "structure_in_HSE06": {"point_group_within_0.04_Å": "-43m", "in_words": "One In lies between the sites, with 4 P at 2.56 Å.", "nearest_atoms_Å": ["In 0.00 0.00 0.00", "P 1.48 -1.48 -1.48", "P -1.48 1.48 -1.48", "P -1.48 -1.48 1.48", "P 1.48 1.48 1.48"]}, "Bader_charges_and_volumes_in_HSE06": "In +0.97 e and 17.8 Å³; the perfect host's In +0.99 e and 21.4 Å³; the perfect host's P -0.99 e and 30.0 Å³", "elastic_dipole_eV": {"HSE06": [14.6, 14.6, 14.6, 0.0, 0.0, 0.0], "DD-r²SCAN": [14.8, 14.8, 14.8, 0.0, 0.0, 0.0], "r²SCAN": [14.6, 14.6, 14.6, 0.0, 0.0, 0.0]}, "relaxation_volume_Å3": {"HSE06": 33.8, "DD-r²SCAN": 33.3, "r²SCAN": 34.3}, "relaxation_volume_with_the_Fermi_level_at_the_conduction_band_Å3": {"HSE06": 76.4, "DD-r²SCAN": 75.4, "r²SCAN": 75.4}, "slopes_of_the_formation_energy": {"meV_per_%_of_biaxial_strain": {"(0 0 1)": {"HSE06": -136, "DD-r²SCAN": -134, "r²SCAN": -133}}, "meV_per_%_of_strain_under_uniaxial_stress": {"[1 1 0]": {"HSE06": -67, "DD-r²SCAN": -67, "r²SCAN": -66}}}}, {"charge": 2, "net_spin_μB": 1, "structure_in_HSE06": {"point_group_within_0.04_Å": "-43m", "in_words": "One In lies between the sites, with 4 P at 2.62 Å. The largest moments, in μB, are 0.21 on In.", "nearest_atoms_Å": ["In 0.00 0.00 0.00", "P 1.51 -1.51 -1.51", "P -1.51 1.51 -1.51", "P -1.51 -1.51 1.51", "P 1.51 1.51 1.51"]}, "Bader_charges_and_volumes_in_HSE06": "In +0.74 e and 19.1 Å³", "elastic_dipole_eV": {"HSE06": [13.8, 13.8, 13.8, 0.0, 0.0, 0.0], "DD-r²SCAN": [14.0, 14.0, 14.0, 0.0, 0.0, 0.0], "r²SCAN": [13.8, 13.8, 13.8, 0.0, 0.0, 0.0]}, "relaxation_volume_Å3": {"HSE06": 31.8, "DD-r²SCAN": 31.5, "r²SCAN": 32.3}, "relaxation_volume_with_the_Fermi_level_at_the_conduction_band_Å3": {"HSE06": 60.2, "DD-r²SCAN": 59.5, "r²SCAN": 59.7}, "slopes_of_the_formation_energy": {"meV_per_%_of_biaxial_strain": {"(0 0 1)": {"HSE06": -128, "DD-r²SCAN": -127, "r²SCAN": -125}}, "meV_per_%_of_strain_under_uniaxial_stress": {"[1 1 0]": {"HSE06": -63, "DD-r²SCAN": -63, "r²SCAN": -62}}}}, {"charge": 1, "net_spin_μB": 0, "structure_in_HSE06": {"point_group_within_0.04_Å": "-43m", "in_words": "One In lies between the sites, with 4 P at 2.69 to 2.70 Å and 6 In at 3.10 Å.", "nearest_atoms_Å": ["In 0.00 0.00 0.00", "P -1.56 -1.56 1.56", "P 1.56 1.56 1.56", "P 1.56 -1.56 -1.56", "P -1.56 1.56 -1.56", "In 0.00 0.00 -3.10", "In 0.00 -3.10 0.00", "In 3.10 0.00 0.00", "In -3.10 0.00 0.00", "In 0.00 3.10 0.00", "In 0.00 0.00 3.10"]}, "Bader_charges_and_volumes_in_HSE06": "In +0.47 e and 20.6 Å³", "elastic_dipole_eV": {"HSE06": [13.8, 13.8, 13.8, 0.0, 0.0, 0.0], "DD-r²SCAN": [14.0, 14.0, 14.0, 0.0, 0.0, 0.0], "r²SCAN": [13.7, 13.7, 13.7, 0.0, 0.0, 0.0]}, "relaxation_volume_Å3": {"HSE06": 31.9, "DD-r²SCAN": 31.5, "r²SCAN": 32.2}, "relaxation_volume_with_the_Fermi_level_at_the_conduction_band_Å3": {"HSE06": 46.1, "DD-r²SCAN": 45.6, "r²SCAN": 45.9}, "slopes_of_the_formation_energy": {"meV_per_%_of_biaxial_strain": {"(0 0 1)": {"HSE06": -128, "DD-r²SCAN": -127, "r²SCAN": -125}}, "meV_per_%_of_strain_under_uniaxial_stress": {"[1 1 0]": {"HSE06": -63, "DD-r²SCAN": -63, "r²SCAN": -62}}}}], "levels": [{"transition": "(+3/+2)", "above_the_valence_band_eV": {"HSE06": 0.6, "DD-r²SCAN": 0.62, "r²SCAN": 0.34}, "growth_of_its_distance_from_the_valence_band_meV_per_GPa": {"HSE06": -13, "DD-r²SCAN": -12, "r²SCAN": -12}, "growth_of_its_distance_from_the_conduction_band_meV_per_GPa": {"HSE06": 101, "DD-r²SCAN": 99, "r²SCAN": 98}}, {"transition": "(+2/+1)", "above_the_valence_band_eV": {"HSE06": 0.83, "DD-r²SCAN": 0.88, "r²SCAN": 0.59}, "growth_of_its_distance_from_the_valence_band_meV_per_GPa": {"HSE06": 1, "DD-r²SCAN": 0, "r²SCAN": -1}, "growth_of_its_distance_from_the_conduction_band_meV_per_GPa": {"HSE06": 88, "DD-r²SCAN": 87, "r²SCAN": 86}}], "agreement_of_the_methods": "Each of the defect's volumes and slopes has 3 methods. Of the 15 that aren't close to zero, they agree on every sign, and their range is a median 2% of the largest size. They agree on the order of the charges' volumes.", "series_in_HSE06": {"hydrostatic_pressure": {"volume_change_%": [-1.5, 0.0, 1.5], "pressure_GPa": [1.08, 0.0, -1.0], "band_gap_eV": [1.456, 1.364, 1.272], "charge_+3": {"change_in_formation_energy_meV": [223, 0, -215], "the_same_at_the_conduction_band_meV": [498, 0, -493], "mean_distance_from_In_to_its_4_nearest_P_Å": [2.554, 2.561, 2.569]}, "charge_+2": {"change_in_formation_energy_meV": [210, 0, -202], "the_same_at_the_conduction_band_meV": [393, 0, -387], "mean_distance_from_In_to_its_4_nearest_P_Å": [2.61, 2.618, 2.626]}, "charge_+1": {"change_in_formation_energy_meV": [211, 0, -203], "the_same_at_the_conduction_band_meV": [302, 0, -295], "mean_distance_from_In_to_its_4_nearest_P_Å": [2.688, 2.695, 2.703]}, "(+3/+2)_above_the_valence_band_eV": [0.585, 0.599, 0.612], "(+2/+1)_above_the_valence_band_eV": [0.83, 0.83, 0.828]}, "biaxial_strain_on_(0 0 1)": {"strain_%": [-2.0, -1.0, 0.0, 1.0, 2.0], "stress_GPa": [-2.05, -0.99, 0.0, 0.94, 1.82], "volume_change_per_unit_strain": 0.93, "band_gap_eV": [1.398, 1.384, 1.364, 1.24, 1.119], "rise_of_the_valence_top_beyond_its_mean_slope_meV": [75, 36, 0, 66, 127], "what_spin–orbit_coupling_would_add_to_that_rise_meV": [-3, -2, 0, -21, -28], "charge_+3": {"change_in_formation_energy_meV": [496, 243, 0, 62, 109], "the_same_at_the_conduction_band_meV": [597, 302, 0, -312, -627], "mean_distance_from_In_to_its_4_nearest_P_Å": [2.553, 2.557, 2.561, 2.566, 2.57]}, "charge_+2": {"change_in_formation_energy_meV": [403, 199, 0, 4, -2], "the_same_at_the_conduction_band_meV": [471, 238, 0, -245, -493], "mean_distance_from_In_to_its_4_nearest_P_Å": [2.609, 2.613, 2.618, 2.623, 2.628]}, "charge_+1": {"change_in_formation_energy_meV": [324, 162, 0, -64, -136], "the_same_at_the_conduction_band_meV": [358, 182, 0, -188, -381], "mean_distance_from_In_to_its_4_nearest_P_Å": [2.686, 2.691, 2.695, 2.7, 2.705]}, "(+3/+2)_above_the_valence_band_eV": [0.506, 0.554, 0.599, 0.541, 0.487], "(+2/+1)_above_the_valence_band_eV": [0.75, 0.793, 0.83, 0.762, 0.696]}, "uniaxial_stress_along_[1 1 0]": {"strain_%": [-1.0, 0.0, 1.0], "stress_GPa": [-0.97, 0.0, 0.94], "volume_change_per_unit_strain": 0.46, "band_gap_eV": [1.339, 1.364, 1.302], "rise_of_the_valence_top_beyond_its_mean_slope_meV": [51, 0, 32], "what_spin–orbit_coupling_would_add_to_that_rise_meV": [-18, 0, -8], "charge_+3": {"change_in_formation_energy_meV": [221, 0, 29], "the_same_at_the_conduction_band_meV": [145, 0, -158], "mean_distance_from_In_to_its_4_nearest_P_Å": [2.559, 2.561, 2.564]}, "charge_+2": {"change_in_formation_energy_meV": [165, 0, 0], "the_same_at_the_conduction_band_meV": [114, 0, -125], "mean_distance_from_In_to_its_4_nearest_P_Å": [2.616, 2.618, 2.621]}, "charge_+1": {"change_in_formation_energy_meV": [112, 0, -34], "the_same_at_the_conduction_band_meV": [87, 0, -97], "mean_distance_from_In_to_its_4_nearest_P_Å": [2.693, 2.695, 2.698]}, "(+3/+2)_above_the_valence_band_eV": [0.542, 0.599, 0.57], "(+2/+1)_above_the_valence_band_eV": [0.777, 0.83, 0.795]}}, "run_times": ["HSE06 relaxation and search for lower states of the perfect supercell, in the DFT code (256 atoms): 72 s on one H200.", "HSE06 relaxation and search for lower states, in the DFT code, 3 runs (257 atoms): 69 to 74 s each on one H100.", "HSE06 relaxations and searches for lower states under strain of the perfect supercell, in the DFT code, 3 runs (256 atoms): 112 to 225 s each on one H200.", "HSE06 relaxations and searches for lower states under strain, in the DFT code, 3 runs (257 atoms): 488 to 532 s each on one H100.", "r²SCAN relaxation and search for lower states of the perfect supercell, in the DFT code (256 atoms): 167 s on 32 vCPUs (AMD EPYC).", "r²SCAN relaxation, in the DFT code, 2 runs (257 atoms): 235 to 312 s each on 16 vCPUs (AMD EPYC, AMD EPYC 9755).", "DD-r²SCAN relaxation and search for lower states of the perfect supercell, in the DFT code (256 atoms): 83 s on one H200.", "DD-r²SCAN relaxation and search for lower states, in the DFT code, 3 runs (257 atoms): 91 to 94 s each on one H100.", "r²SCAN relaxation and search for lower states, in the DFT code, 3 runs (257 atoms): 182 to 624 s each on 32 vCPUs (AMD EPYC, AMD EPYC 9755, Intel Xeon)."]}